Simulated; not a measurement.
{"title": "Ordered monolayers of R–COOH (R = ethyl) on bare NiAl(110)", "method": "Plane-wave PAW DFT in VASP 6.6.1, at 0 K with no vibrations. rev-vdW-DF2 relaxed the structures, and r²SCAN+rVV10, optB88-vdW and BEEF-vdW are single points on those. The three vdW-DFs use VASP's recommended PAW datasets at 500 eV, and r²SCAN+rVV10 harder ones at 600 eV. The single points have real-space projectors, a dipole correction and on a metal a finer mesh of k-points than the relaxations. Smearing is Gaussian, of 0.15 eV on a metal and otherwise 0.03, and energies are extrapolated to none. At each density, rigid molecules with extended chains were packed from random starts, the learned potential PET-MAD-S with D3 relaxed and varied the best of those, and DFT relaxed the lowest few. The free molecule is the lowest of up to four conformers, with its chain extended.", "known_errors": "This kind of calculation missed our marks against measured monolayers, each of which was compared at its measured density, or else at the one with the lowest energy per molecule. For 33 layers the change of work function was off by 0.5 to 0.6 eV (69 to 87%, by the functional), mostly too negative, which is about as poor as guessing one value. Only 8 of those were measured from a clean face, and there rev-vdW-DF2 was off by 0.4 eV (56%). The tilts of 22 were off by 23° (109%), mostly too large. The thicknesses of 13 were off by 18%, and the densities of 18 by 19%, both mostly too small. The energies are unchecked. A second, harder search of 55 random layers found a packing over 0.1 eV lower for 3 of them, by up to 0.3 eV (16%). It moved their changes of work function, which depend strongly on the packing, by about 0.14 eV (12%) on average, and by up to 1.6 eV. Finer k-points moved 16 layers' energies by at most 0.02 eV (0.3% on average). The layer is a perfect crystal with at most three molecules in its cell, on a flat face. So small a cell can space the heads unevenly, which overstates a layer's crowding. A real layer has disordered chains, domains and pinholes, and may rebuild the face, as thiolates do on Cu, Ag and Au by binding adatoms. The search started from the stated form of the head, with acidic protons free to move, so another form may be lower. No barrier to forming the layer, or to its falling apart, was calculated. The energies leave out the entropy that a gas loses on binding, and any solvent, so they don't by themselves say which density forms. ", "face": {"name": "bare NiAl(110)", "made": "The slab was cut from the bulk crystal, with 4 atomic layers. The lowest 2 are held at the bulk's places. It keeps the lattice constants of r²SCAN+rVV10, and was relaxed again in each layer's own cell."}, "molecule": {"formula": "C₃H₆O₂", "smiles": "OC(=O)CC", "R": "ethyl"}, "equation": "R–COOH → RCOO* + ½ H₂", "notation": "* marks what is on the face, and a negative energy is downhill from the clean face and the gas. A tilt is from the face's normal, and the thickness runs from the clean face's highest atom to each molecule's highest, both other than H, and is averaged over the cell's molecules. The change of work function is that of the vacuum level over the face, against that under the slab.", "layers": [{"molecules_per_nm²": 4.33, "area_per_molecule_Å²": 23.1, "molecules_in_the_cell": 1, "k_points": "9×9", "energy_of_the_equation_per_molecule_eV": {"rev-vdW-DF2": -1.63, "r²SCAN+rVV10": -1.61, "optB88-vdW": -1.85, "BEEF-vdW": -1.47}, "energy_per_area_in_rev-vdW-DF2_eV_per_nm²": -7.1, "change_of_work_function_eV": {"rev-vdW-DF2": -1.91, "r²SCAN+rVV10": -2.07, "optB88-vdW": -1.89, "BEEF-vdW": -1.83}, "work_function_of_the_clean_slab_eV": {"rev-vdW-DF2": 4.96, "r²SCAN+rVV10": 4.9, "optB88-vdW": 4.91, "BEEF-vdW": 4.93}, "thickness_Å": 4.4, "each_molecule's_bonds_to_the_face_Å": ["O–Al 1.90, O–Al 1.91"], "packings_relaxed_with_the_potential": 67, "DFT's_other_packings_above_it_eV_per_molecule": [0.03]}, {"molecules_per_nm²": 3.46, "area_per_molecule_Å²": 28.9, "molecules_in_the_cell": 2, "k_points": "4×8", "energy_of_the_equation_per_molecule_eV": {"rev-vdW-DF2": -1.62, "r²SCAN+rVV10": -1.62, "optB88-vdW": -1.82, "BEEF-vdW": -1.45}, "energy_per_area_in_rev-vdW-DF2_eV_per_nm²": -5.6, "change_of_work_function_eV": {"rev-vdW-DF2": -1.71, "r²SCAN+rVV10": -1.85, "optB88-vdW": -1.69, "BEEF-vdW": -1.63}, "work_function_of_the_clean_slab_eV": {"rev-vdW-DF2": 4.91, "r²SCAN+rVV10": 4.88, "optB88-vdW": 4.89, "BEEF-vdW": 4.91}, "thickness_Å": 4.5, "each_molecule's_bonds_to_the_face_Å": ["O–Al 1.90, O–Al 1.91", "O–Al 1.90, O–Al 1.90"], "packings_relaxed_with_the_potential": 80, "DFT's_other_packings_above_it_eV_per_molecule": [0.01, 0.01]}], "between_the_densities": {"molecules_per_nm²_with_the_lowest_energy_per_molecule": {"rev-vdW-DF2": 4.33, "r²SCAN+rVV10": 3.46, "optB88-vdW": 4.33, "BEEF-vdW": 4.33}, "one_density_is_within_0.05_eV_of_the_lowest_in_every_method": true, "energy_of_each_added_molecule_eV": {"from 3.46 to 4.33 per nm²": {"rev-vdW-DF2": -1.7, "r²SCAN+rVV10": -1.6, "optB88-vdW": -2.0, "BEEF-vdW": -1.6}}, "note": "An added molecule's energy is a small difference between two layers, which magnifies their errors several times."}, "structure_of_one_layer": {"molecules_per_nm²": 4.33, "cell_Å": [[-2.857, 4.041, 0.0], [-2.857, -4.041, 0.0], [0.0, 0.0, 30.0]], "atoms_Å": ["Ni -2.86 2.02 1.00 held", "Al -4.29 0.00 1.00 held", "Ni 0.00 0.00 3.02 held", "Al -1.43 -2.02 3.02 held", "Ni -2.86 -2.02 5.04", "Al -1.43 -0.00 5.00", "Ni -2.83 -0.04 6.89", "Al -1.42 2.03 7.37", "Ni -2.86 -2.02 1.00 held", "Al -1.43 0.00 1.00 held", "Ni -2.86 0.00 3.02 held", "Al -1.43 2.02 3.02 held", "Ni -2.86 2.02 5.14", "Al -4.28 -0.00 5.03", "Ni -0.03 0.02 6.89", "Al -1.43 -2.05 7.38", "O -1.72 2.14 9.25", "C -2.86 2.15 9.85", "O -3.98 2.00 9.26", "C -2.89 2.42 11.33", "C -3.58 3.76 11.60", "H -1.86 2.42 11.71", "H -3.44 1.60 11.82", "H -3.60 3.98 12.68", "H -3.06 4.58 11.08", "H -4.62 3.73 11.23"]}, "run_times": ["rev-vdW-DF2 relaxation of a molecule in VASP, with the learned potential PET-MAD-S choosing the steps, 2 runs (11 atoms): 170 to 171 s each on 32 vCPUs (AMD EPYC, Intel Xeon).", "single points of a molecule in VASP, in rev-vdW-DF2, optB88-vdW, BEEF-vdW (11 atoms): 216 s on 32 vCPUs (AMD EPYC).", "single points of a molecule in VASP, in r²SCAN+rVV10 (11 atoms): 245 s on 32 vCPUs (AMD EPYC).", "rev-vdW-DF2 relaxation of a molecule in VASP, with the learned potential PET-MAD-S choosing the steps (2 atoms): 160 s on 8 vCPUs (AMD EPYC).", "single points of a molecule in VASP, in rev-vdW-DF2, optB88-vdW, BEEF-vdW (2 atoms): 206 s on 8 vCPUs (AMD EPYC).", "single points of a molecule in VASP, in r²SCAN+rVV10 (2 atoms): 183 s on 8 vCPUs (AMD EPYC).", "search over packings with the learned potential PET-MAD-S and D3 (26 atoms): 142 s on 16 vCPUs (Intel Xeon).", "rev-vdW-DF2 relaxation in VASP, with the learned potential PET-MAD-S choosing the steps, 8 runs (16 to 40 atoms): 306 to 1,395 s each on 16 vCPUs (AMD EPYC, Intel Xeon).", "single points in VASP, in rev-vdW-DF2, optB88-vdW, BEEF-vdW, 6 runs (16 to 40 atoms): 626 to 2,583 s each on 16 vCPUs (AMD EPYC, Intel Xeon).", "single points in VASP, in r²SCAN+rVV10, 4 runs (16 to 60 atoms): 1,523 to 5,790 s each on 32 vCPUs (AMD EPYC, Intel Xeon).", "single points in VASP, in rev-vdW-DF2, with spin (26 atoms): 275 s on 16 vCPUs (Intel Xeon).", "search over packings with the learned potential PET-MAD-S and D3 (60 atoms): 402 s on 32 vCPUs (AMD EPYC).", "rev-vdW-DF2 relaxation in VASP, with the learned potential PET-MAD-S choosing the steps, 3 runs (60 atoms): 985 to 1,693 s each on 32 vCPUs (AMD EPYC, Intel Xeon).", "single points in VASP, in rev-vdW-DF2, optB88-vdW, BEEF-vdW, 2 runs (60 atoms): 2,047 to 2,648 s each on 32 vCPUs (AMD EPYC, Intel Xeon).", "single points in VASP, in rev-vdW-DF2, with spin (60 atoms): 605 s on 32 vCPUs (Intel Xeon)."]}